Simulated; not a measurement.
{"material": "Pm-3m NbIr₃(110) on Ia-3 Gd₂O₃(110)", "family": "metals on semiconductors and insulators", "design": {"substrate": "Gd2O3", "film": "NbIr3", "fit": 1}, "method": "One abrupt interface between two stoichiometric slabs in vacuum, at 0 K, with the film strained to the substrate. Indices are on the axes of each space group's standard setting. Each crystal was relaxed beforehand in r²SCAN+rVV10 in VASP. The learned potential PET-MAD ranked its faces and endings, and with D3 chose the arrangement, and but for magnetic metals and some other magnets set the film's thinning and inner displacements and each slab's far face, which DFT holds as they are. r²SCAN+rVV10 in our DFT code (PAW, 480 eV, dipole correction) relaxed up to 6 Å on each side of the interface, and the same atoms of each slab alone, for up to three pairs of endings. The values are those of the pair with the highest work of separation less the cost of its two cuts, which is the potential's less what the bare slabs gain in DFT. Band edges are those of the unstrained bulk crystals in HSE06, plus any spin–orbit shift from r²SCAN in VASP, lined up by the atoms' potentials in each slab's middle, and followed to the interface along any field there.", "check_against_measurements": {"summary": "The barriers were compared with published measurements on 249 pairs, whatever face was measured and with a pair's two barriers related by its measured gap, and were 0.45 eV off for electrons and 0.53 for holes (root mean square), with the largest misses on wide gaps. Their differences between two substrates under one metal beat predicting none, though for electrons only narrowly without the gaps of over 5 eV, but those between two metals on one substrate didn't: they were 0.44 eV off against 0.38, though 70% of those measured at 0.2 eV or more had the right sign. The works were compared with those of 62 pairs, mostly from liquid drops on ceramics or glass and then raised by 28% (the median by which the solid metals' calculated surface energies exceed their liquids' measured surface tensions), and were 0.76 J/m² too high on average, most of all on nitrides, SiC and diamond, and their differences were worse than predicting none (1.04 against 0.54 J/m²). The dipole is unchecked. Where two metals' barriers were calculated to differ by 0.65 eV or more, the measured difference was typically a third of that, so a ranking of metals is the calculation's, and may not hold in real contacts. The 25 electron barriers that were calculated at 0.6 eV or less, with 1.5 eV or more for holes, were 0.5 eV too low on average. About a fifth of the library was added after this comparison: most of its magnets, ordered alloys and semimetals, every crystal of over 24 atoms, and those with Pr, Nd or a noble gas. Eleven electron barriers with those metals, seven of them Cr's, were then 0.77 eV off, or 0.43 without Cr on BN, which was 2.2 eV too low. Three more were stopped unfinished.", "properties": {"electron barrier": {"bar": "missed, with an error in a change of substrate of 0.63 eV, against a bar of 0.40 and 1.31 for predicting no change", "least_change_taken_as_resolved": "0.65 eV"}, "hole barrier": {"bar": "missed, with an error in a change of substrate of 0.80 eV, against a bar of 0.40 and 1.71 for predicting no change", "least_change_taken_as_resolved": "0.8 eV"}}, "failed": {"a barrier's change between two metals on one substrate": "an error of 0.44 eV, against a bar of 0.40 and 0.38 for predicting no change", "work of separation": "an error in a change of 1.04 J/m², against a bar of 0.45 and 0.54 for predicting no change"}}, "known_limit": "Against measurements of liquid metals on crystals with a gap, this method's works of separation did worse than predicting no change. They are those of ideal, clean faces, and can be many times the measured ones, above all on diamond, SiC and nitrides. Where our DFT code holds a lanthanide's 4f shell in the core, it uses pslibrary's PAW files with an added f projector. That projector was set by agreement with VASP, so a repeat in VASP isn't wholly independent.", "warnings": ["The 4f electrons of Gd are held in the core, as for a trivalent atom, by pslibrary's PAW files with an added f projector that was set by agreement with VASP.", "Only those faces of Gd₂O₃ that have small cells were tried, so it may have one of lower energy.", "Nothing tests how far the two crystals would react in time, or whether this interface could be grown. Other faces, endings or oxygen contents can give very different values."], "substrate": {"formula": "Gd2O3", "space_group": "Ia-3", "lattice_lengths_A": [10.717, 10.717, 10.717], "face": "(110)", "cells_in_the_ending": 1, "outer_planes_before_relaxing": "Gd₃O₃, GdO₃ at 0.4 Å, GdO₃ at 1.9 Å, Gd₃O₂ at 2.2 Å", "on_the_relaxed_bare_face": "each element's outermost atom lies at a depth of 0.0 Å for O and 0.0 Å for Gd", "hse06_gap_eV": 5.39, "r2scan_rvv10_gap_without_spin_orbit_coupling_eV": 4.34, "spin_orbit_coupling_included": true, "bare_ionisation_energy_eV": 5.69, "bare_electron_affinity_eV": 0.29}, "film": {"formula": "NbIr3", "space_group": "Pm-3m", "lattice_lengths_A": [3.888, 3.888, 3.888], "face": "(110)", "cells_in_the_ending": 1, "outer_planes_before_relaxing": "NbIr, Ir₂ at 1.4 Å, NbIr at 2.7 Å", "on_the_relaxed_bare_face": "each element's outermost atom lies at a depth of 0.0 Å for Ir and 0.0 Å for Nb", "note": "The lattice lengths are the unstrained crystal's, and the bare levels the strained film's.", "bare_work_function_eV": 3.91}, "fit": "4 cells of NbIr₃(110) on 1 of Gd₂O₃(110), with [1-1-2] along [1-1-1], in 81.2 Å² and 180 atoms; the film is strained by −2.5% and −2.5% in the plane and +1.6% along its normal", "values": {"electron_barrier_eV": 1.55, "hole_barrier_eV": 3.84, "work_of_separation_J_per_m2": 2.63, "shortest_distance_across_A": 1.94, "interface_dipole_eV": 2.06}, "standard_errors": {}, "definitions": {"electron_barrier_eV": "The substrate's conduction edge less the Fermi level.", "hole_barrier_eV": "The Fermi level less the substrate's valence edge.", "work_of_separation_J_per_m2": "The energy to part the interface into two relaxed slabs, with the film still strained.", "shortest_distance_across_A": "The shortest distance between an atom of the substrate and one of the film.", "interface_dipole_eV": "How far joining raises the film's levels against the substrate's, from where a common vacuum level puts them."}, "search": ["the learned potential PET-MAD, with D3's dispersion, relaxed 32 placings of 4 pairs of endings, and has a work of separation of 2.69 J/m² for this one", "Gd₂O₃ ends, before relaxing and in one cell of its face, in Gd₃O₃, GdO₃ at 0.4 Å, GdO₃ at 1.9 Å, Gd₃O₂ at 2.2 Å", "NbIr₃ ends, before relaxing and in one cell of its face, in NbIr, Ir₂ at 1.4 Å, NbIr at 2.7 Å", "the potential has no spin, and was given Y in place of Gd"], "other_endings": ["in the same DFT with Gd₂O₃ ending in GdO₃, Gd₃O₂ at 0.4 Å, O at 0.6 Å, Gd₃O₃ at 2.1 Å, which ranks 0.12 J/m² behind: electron barrier 1.31 eV, hole barrier 4.08 eV, dipole +2.09 eV and work of separation 2.51 J/m², with a bare ionisation energy of 5.90 eV for Gd₂O₃ and Nb–O nearest across (its joined cell's furthest atom, of Ir, moved 0.41 Å)", "in the same DFT with NbIr₃ ending in Ir₂, NbIr at 1.4 Å, Ir₂ at 2.7 Å, which ranks 0.21 J/m² behind: electron barrier 1.97 eV, hole barrier 3.42 eV, dipole +2.46 eV and work of separation 2.44 J/m², with a bare work function of 4.73 eV for NbIr₃ and Ir–O nearest across (its joined cell's furthest atom, of O, moved 0.17 Å)"], "bonding": "shortest distance across 1.94 Å (Nb–O, the film's atom first); contacts within 1.17 times their covalent radii and 0.7 Å of both atoms' shortest: Nb–O 4.9 per nm² at 1.94–2.03 Å, Ir–Gd 14.8 per nm² at 2.84–3.62 Å", "structure": {"cell_A": [[9.281, 0.0, 0.0], [-3.094, 8.75, 0.0], [0.0, 0.0, 44.8]], "symbols": "O Gd O O Gd Gd O O Gd O Gd O O O Gd Gd O O O Gd O Gd O O Gd Gd O O Gd O Gd O O O Gd Gd O O O Gd O Gd O O Gd Gd O O Gd O Gd O O O Gd Gd O O O Gd O Gd O O Gd Gd O O Gd O Gd O O O Gd Gd O O O Gd O Gd O O Gd Gd O O Gd O Gd O O O Gd Gd O O O Gd Ir Ir Nb Ir Ir Ir Nb Ir Ir Ir Nb Ir Ir Ir Nb Ir Ir Ir Nb Ir Ir Ir Nb Ir Ir Ir Nb Ir Ir Ir Nb Ir Ir Ir Nb Ir Ir Ir Nb Ir Ir Ir Nb Ir Ir Ir Nb Ir Ir Ir Nb Ir Ir Ir Nb Ir Ir Ir Nb Ir Ir Ir Nb Ir Ir Ir Nb Ir Ir Ir Nb Ir Ir Ir Nb Ir Ir Ir Nb Ir", "substrate_atoms": 100, "positions_from_the_learned_potential_A": [[0.88, 4.3, 6.66], [4.34, 0.21, 6.86], [3.85, 2.33, 6.73], [6.72, 5.98, 6.9], [1.56, 2.26, 7.04], [4.66, 6.6, 7.05], [2.48, 7.08, 6.94], [-0.64, 2.02, 7.24], [-1.24, 4.23, 7.2], [2.29, 0.02, 7.27], [1.75, 5.41, 8.36], [5.31, 7.93, 8.57], [5.32, 0.85, 8.65], [4.09, 5.29, 8.64], [4.47, 3.04, 8.74], [-1.75, 7.35, 8.65], [6.68, 3.42, 8.87], [2.13, 3.16, 8.94], [-0.47, 5.47, 8.88], [7.56, 1.28, 8.97], [-0.74, 8.64, 10.28], [4.43, 6.73, 10.41], [2.1, 6.54, 10.36], [-0.47, 2.34, 10.54], [-1.54, 4.38, 10.62], [4.63, 0.0, 10.63], [6.66, 6.42, 10.68], [4.1, 2.22, 10.86], [1.75, 2.04, 10.85], [6.93, 0.08, 10.94], [-1.35, 7.52, 12.22], [6.68, 3.27, 12.29], [4.1, 5.64, 12.31], [-0.49, 5.32, 12.39], [1.74, 5.74, 12.46], [7.93, 1.37, 12.46], [2.08, 3.5, 12.53], [0.86, 7.94, 12.61], [0.86, 0.82, 12.63], [4.45, 3.42, 12.7], [3.95, 8.74, 14.03], [7.54, 4.51, 14.12], [-2.35, 6.8, 14.13], [3.83, 1.87, 14.26], [4.64, 6.56, 14.35], [1.55, 2.19, 14.35], [-0.74, 2.5, 14.45], [2.35, 6.32, 14.58], [1.74, 8.61, 14.59], [5.33, 4.38, 14.67], [7.93, 0.96, 16.01], [2.24, 3.55, 16.08], [-0.86, 5.19, 16.1], [1.01, 0.88, 16.18], [-1.74, 7.38, 16.25], [4.45, 3.01, 16.25], [0.49, 7.81, 16.32], [5.18, 7.49, 16.4], [5.7, 1.11, 16.41], [1.35, 5.61, 16.49], [5.45, 4.3, 17.82], [1.35, 2.32, 17.91], [8.27, 2.14, 17.92], [2.6, 6.7, 18.05], [4.64, 0.0, 18.14], [-1.55, 4.38, 18.14], [3.58, 2.05, 18.24], [-2.08, 6.61, 18.37], [4.83, 6.43, 18.38], [0.74, 4.45, 18.46], [4.84, 3.14, 19.74], [0.48, 7.66, 19.87], [1.01, 1.24, 19.83], [5.7, 0.94, 19.96], [7.92, 1.34, 19.95], [1.75, 5.76, 19.98], [5.17, 7.87, 20.1], [7.05, 3.54, 20.13], [3.95, 5.18, 20.18], [-1.76, 7.8, 20.2], [0.87, 4.41, 21.6], [4.43, 0.13, 21.64], [3.82, 2.37, 21.62], [6.92, 6.3, 21.81], [1.56, 2.2, 21.8], [4.61, 6.5, 21.88], [2.36, 6.92, 21.96], [-0.66, 1.94, 22.02], [-1.37, 4.24, 22.02], [2.22, 0.04, 22.19], [1.7, 5.42, 23.51], [5.21, 7.72, 23.73], [5.32, 0.76, 23.71], [3.93, 5.13, 23.47], [4.49, 3.08, 23.66], [-1.71, 7.5, 23.69], [6.63, 3.26, 23.46], [2.05, 3.08, 23.81], [-0.67, 5.41, 23.85], [7.61, 1.23, 23.81], [2.74, 0.66, 38.14], [-1.91, 7.22, 38.13], [-1.14, 5.03, 36.94], [0.41, 7.22, 36.81], [-1.91, 7.22, 35.46], [2.73, 0.66, 35.46], [0.41, 7.22, 34.1], [-1.14, 5.03, 34.07], [2.73, 0.66, 32.69], [-1.91, 7.22, 32.69], [-1.14, 5.03, 31.29], [0.41, 7.22, 31.29], [-1.91, 7.22, 29.9], [2.73, 0.66, 29.9], [0.4, 7.21, 28.53], [-1.14, 5.04, 28.52], [2.74, 0.64, 27.11], [-1.94, 7.17, 26.96], [-1.1, 4.97, 25.74], [0.46, 7.22, 25.87], [2.74, 7.22, 38.14], [1.18, 5.03, 38.13], [1.96, 2.85, 36.94], [3.51, 5.03, 36.81], [1.18, 5.03, 35.46], [2.73, 7.22, 35.46], [3.5, 5.03, 34.1], [1.96, 2.85, 34.07], [2.73, 7.22, 32.69], [1.18, 5.03, 32.69], [1.96, 2.85, 31.29], [3.5, 5.03, 31.29], [1.18, 5.03, 29.9], [2.73, 7.22, 29.89], [3.52, 5.0, 28.49], [1.96, 2.83, 28.53], [2.75, 7.22, 27.15], [1.19, 5.0, 27.06], [1.88, 2.77, 25.72], [3.51, 5.11, 25.83], [-0.36, 2.85, 38.14], [7.37, 0.65, 38.13], [5.05, 7.22, 36.94], [0.41, 0.66, 36.81], [7.37, 0.65, 35.46], [-0.36, 2.85, 35.46], [0.41, 0.66, 34.1], [5.05, 7.22, 34.07], [-0.36, 2.85, 32.69], [7.37, 0.66, 32.69], [5.05, 7.22, 31.29], [0.41, 0.66, 31.29], [7.37, 0.66, 29.89], [-0.37, 2.85, 29.89], [0.41, 0.64, 28.54], [5.06, 7.23, 28.51], [-0.36, 2.85, 27.13], [7.33, 0.64, 27.02], [5.0, 7.23, 25.69], [0.42, 0.68, 25.88], [5.83, 5.04, 38.14], [4.28, 2.84, 38.13], [5.05, 0.66, 36.94], [6.6, 2.85, 36.81], [4.28, 2.84, 35.46], [5.83, 5.04, 35.46], [6.6, 2.85, 34.1], [5.05, 0.66, 34.07], [5.82, 5.03, 32.69], [4.28, 2.85, 32.69], [5.05, 0.66, 31.29], [6.6, 2.85, 31.29], [4.27, 2.84, 29.9], [5.82, 5.04, 29.9], [6.57, 2.84, 28.5], [5.04, 0.66, 28.51], [5.81, 5.05, 27.12], [4.24, 2.81, 26.96], [5.01, 0.53, 25.67], [6.62, 2.9, 25.87]], "relaxed_positions_A": [[0.88, 4.3, 6.66], [4.34, 0.21, 6.86], [3.85, 2.33, 6.73], [6.72, 5.98, 6.9], [1.56, 2.26, 7.04], [4.66, 6.6, 7.05], [2.48, 7.08, 6.94], [-0.64, 2.02, 7.24], [-1.24, 4.23, 7.2], [2.29, 0.02, 7.27], [1.75, 5.41, 8.36], [5.31, 7.93, 8.57], [5.32, 0.85, 8.65], [4.09, 5.29, 8.64], [4.47, 3.04, 8.74], [-1.75, 7.35, 8.65], [6.68, 3.42, 8.87], [2.13, 3.16, 8.94], [-0.47, 5.47, 8.88], [7.56, 1.28, 8.97], [-0.74, 8.64, 10.28], [4.43, 6.73, 10.41], [2.1, 6.54, 10.36], [-0.47, 2.34, 10.54], [-1.54, 4.38, 10.62], [4.63, 0.0, 10.63], [6.66, 6.42, 10.68], [4.1, 2.22, 10.86], [1.75, 2.04, 10.85], [6.93, 0.08, 10.94], [-1.35, 7.52, 12.22], [6.68, 3.27, 12.29], [4.1, 5.64, 12.31], [-0.49, 5.32, 12.39], [1.74, 5.74, 12.46], [7.93, 1.37, 12.46], [2.08, 3.5, 12.53], [0.86, 7.94, 12.61], [0.86, 0.82, 12.63], [4.45, 3.42, 12.7], [3.95, 8.74, 14.03], [7.54, 4.51, 14.12], [-2.35, 6.8, 14.13], [3.83, 1.87, 14.26], [4.64, 6.56, 14.35], [1.55, 2.19, 14.35], [-0.74, 2.5, 14.45], [2.35, 6.32, 14.58], [1.74, 8.61, 14.59], [5.33, 4.38, 14.67], [7.93, 0.96, 16.01], [2.24, 3.55, 16.08], [-0.86, 5.19, 16.1], [1.01, 0.88, 16.18], [-1.74, 7.38, 16.25], [4.45, 3.01, 16.25], [0.49, 7.81, 16.32], [5.18, 7.49, 16.4], [5.7, 1.11, 16.41], [1.35, 5.61, 16.49], [5.45, 4.3, 17.82], [1.35, 2.32, 17.91], [8.27, 2.14, 17.92], [2.6, 6.7, 18.05], [4.64, 0.0, 18.14], [-1.55, 4.38, 18.14], [3.58, 2.05, 18.24], [-2.08, 6.61, 18.37], [4.83, 6.43, 18.38], [0.74, 4.45, 18.46], [4.84, 3.13, 19.81], [0.49, 7.67, 19.9], [1.02, 1.26, 19.86], [5.7, 0.93, 19.98], [7.93, 1.35, 20.01], [1.74, 5.76, 20.05], [5.18, 7.87, 20.11], [7.05, 3.56, 20.15], [3.94, 5.19, 20.19], [-1.75, 7.8, 20.27], [0.88, 4.43, 21.69], [4.44, 0.14, 21.73], [3.84, 2.38, 21.71], [6.93, 6.33, 21.9], [1.56, 2.22, 21.89], [4.61, 6.51, 21.95], [2.35, 6.92, 22.03], [-0.67, 1.9, 22.09], [-1.38, 4.25, 22.11], [2.23, 0.04, 22.27], [1.72, 5.43, 23.66], [5.2, 7.66, 23.88], [5.3, 0.68, 23.87], [3.9, 5.08, 23.44], [4.48, 3.06, 23.82], [-1.7, 7.5, 23.83], [6.61, 3.22, 23.5], [1.97, 3.05, 23.96], [-0.71, 5.38, 24.0], [7.61, 1.24, 23.97], [2.72, 0.62, 38.32], [-1.92, 7.18, 38.32], [-1.15, 5.0, 37.13], [0.4, 7.19, 37.0], [-1.93, 7.18, 35.64], [2.72, 0.63, 35.64], [0.39, 7.19, 34.28], [-1.15, 5.0, 34.25], [2.71, 0.62, 32.88], [-1.93, 7.19, 32.88], [-1.15, 5.0, 31.48], [0.39, 7.19, 31.48], [-1.93, 7.18, 30.11], [2.71, 0.62, 30.09], [0.38, 7.18, 28.72], [-1.16, 5.01, 28.7], [2.71, 0.6, 27.24], [-1.96, 7.14, 27.1], [-1.12, 4.94, 25.88], [0.42, 7.18, 26.05], [2.72, 7.19, 38.32], [1.17, 4.99, 38.32], [1.94, 2.81, 37.13], [3.49, 5.0, 37.0], [1.17, 4.99, 35.64], [2.72, 7.19, 35.64], [3.49, 5.0, 34.28], [1.94, 2.81, 34.25], [2.71, 7.19, 32.88], [1.17, 5.0, 32.88], [1.94, 2.81, 31.48], [3.49, 5.0, 31.48], [1.16, 4.99, 30.09], [2.71, 7.18, 30.08], [3.49, 4.97, 28.67], [1.95, 2.8, 28.71], [2.72, 7.18, 27.27], [1.15, 4.97, 27.2], [1.86, 2.77, 25.87], [3.49, 5.02, 26.06], [-0.37, 2.81, 38.32], [7.36, 0.62, 38.32], [5.04, 7.19, 37.13], [0.4, 0.62, 37.0], [7.35, 0.62, 35.64], [-0.37, 2.81, 35.64], [0.39, 0.62, 34.28], [5.03, 7.19, 34.25], [-0.38, 2.81, 32.88], [7.36, 0.62, 32.88], [5.04, 7.19, 31.48], [0.39, 0.62, 31.48], [7.35, 0.62, 30.09], [-0.38, 2.81, 30.08], [0.39, 0.6, 28.73], [5.04, 7.19, 28.69], [-0.38, 2.8, 27.28], [7.33, 0.58, 27.17], [4.97, 7.19, 25.84], [0.4, 0.64, 26.05], [5.82, 5.0, 38.32], [4.26, 2.81, 38.32], [5.04, 0.62, 37.13], [6.59, 2.81, 37.0], [4.26, 2.81, 35.64], [5.81, 5.0, 35.64], [6.58, 2.81, 34.28], [5.03, 0.62, 34.25], [5.81, 5.0, 32.88], [4.26, 2.81, 32.88], [5.04, 0.62, 31.48], [6.58, 2.81, 31.48], [4.26, 2.8, 30.1], [5.81, 5.0, 30.09], [6.55, 2.81, 28.68], [5.03, 0.63, 28.69], [5.8, 5.02, 27.26], [4.22, 2.75, 27.1], [5.01, 0.51, 25.83], [6.59, 2.83, 26.08]], "largest_force_eV_per_A": 0.038}, "run_times": ["structure search with the learned potential PET-MAD and D3 (180 atoms): 394 s on 16 vCPUs (AMD EPYC).", "r²SCAN+rVV10 potentials and edges of a bulk crystal in our DFT code (40 atoms): 15 s on 16 vCPUs (AMD EPYC).", "HSE06 band edges of a bulk crystal in our DFT code (40 atoms): 206 s on 60 vCPUs (AMD EPYC).", "r²SCAN+rVV10 relaxation of a slab in our DFT code, 11 runs (100 to 180 atoms): 171 to 6,522 s each on 16 vCPUs (AMD EPYC, Intel Xeon).", "r²SCAN+rVV10 single point of a slab in our DFT code, 3 runs (180 atoms): 860 to 1,602 s each on 60 vCPUs (AMD EPYC).", "r²SCAN+rVV10 single point of a slab in our DFT code, 2 runs (100 atoms): 283 to 331 s each on 16 vCPUs (AMD EPYC).", "r²SCAN+rVV10 relaxation of a slab in our DFT code, 2 runs (80 atoms): 84 to 199 s each on 16 vCPUs (Intel Xeon).", "r²SCAN+rVV10 single point of a slab in our DFT code, 2 runs (80 atoms): 68 to 109 s each on 16 vCPUs (Intel Xeon)."]}